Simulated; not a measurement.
{"formula": "Ca(AsF6)F", "space_group": "P-1", "property": "Bader charges", "method": {"name": "r²SCAN, with Bader's analysis of the density", "program": "our DFT code", "known_error": "In our tests on over 100 crystals, our DFT code's and VASP's mean charges of an element differed by 0.01 e in the median, and by about 0.3 e at most, in perchlorates, where our DFT code's match a calculation with all the electrons."}, "notes": ["Sites are numbered by element in the order of the structure's list, and are given only where an element's atoms differ by 0.05 e or more.", "A Bader charge is not an oxidation state: in a salt it's usually smaller, and in an alloy it also counts how the atoms share the space.", "Our own script averages the atoms' charges, and gives any maximum of the density on a bond between two like atoms of a non-metal or metalloid to those atoms.", "The remaining notes are on the crystal's structure and ground state.", "The gap of a halide in r²SCAN is typically 25 to 35% too narrow, by our tests."], "values": {"mean_charges_e": {"Ca": 1.73, "As": 3.29, "F": -0.72}, "charges_of_unlike_sites_e": {"F1": -0.68, "F2": -0.71, "F3": -0.71, "F4": -0.83, "F5": -0.67, "F6": -0.71, "F7": -0.7}, "mean_basin_volumes_Å3": {"Ca": 12.0, "As": 5.0, "F": 13.7}}, "structure": {"cell": {"a": 4.507, "b": 7.399, "c": 7.159, "alpha": 75.01, "beta": 85.72, "gamma": 78.1}, "sites": [["Ca", "2i", 0.2203, 0.1572, 0.3344], ["As", "2i", 0.3224, 0.3141, 0.8113], ["F", "2i", 0.057, 0.1927, 0.9435], ["F", "2i", 0.0772, 0.5324, 0.8036], ["F", "2i", 0.1729, 0.3059, 0.5955], ["F", "2i", 0.2663, 0.9025, 0.593], ["F", "2i", 0.4119, 0.5635, 0.3111], ["F", "2i", 0.4314, 0.9023, 0.1898], ["F", "2i", 0.4622, 0.3114, 0.0337]], "relaxed_in": "r²SCAN", "starting_structure": "a guess, made by putting other elements into another crystal's structure, and relaxing or resizing it with learned potentials"}, "ground_state": {"method": "r²SCAN", "program": "our DFT code", "energy_above_hull_meV_per_atom": 4, "magnetic_order": "none"}, "run_times": {"this_property": ["Our DFT code, r²SCAN single point with Bader charges (18 atoms, 192 k-points): 17 s on 16 vCPUs (AMD EPYC)."]}}